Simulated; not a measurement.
{"title": "Ordered monolayers of R–PO(OH)₂ (R = 12,12,12-trifluorododecyl) on bare Co(0001)", "method": "Plane-wave PAW DFT in VASP 6.6.1, at 0 K with no vibrations. rev-vdW-DF2 relaxed the structures, and r²SCAN+rVV10, optB88-vdW and BEEF-vdW are single points on those. The three vdW-DFs use VASP's recommended PAW datasets at 500 eV, and r²SCAN+rVV10 harder ones at 600 eV. The single points have real-space projectors, a dipole correction and on a metal a finer mesh of k-points than the relaxations. Smearing is Gaussian, of 0.15 eV on a metal and otherwise 0.03, and energies are extrapolated to none. At each density, rigid molecules with extended chains were packed from random starts, the learned potential PET-MAD-S with D3 relaxed and varied the best of those, and DFT relaxed the lowest few. The free molecule is the lowest of up to four conformers, with its chain extended. A second search on the potential began from the lowest arrangements of the heads and their protons that it had found with ethyl tails. The face is a ferromagnet, with collinear spins.", "known_errors": "This kind of calculation missed our marks against measured monolayers, each of which was compared at its measured density, or else at the one with the lowest energy per molecule. For 33 layers the change of work function was off by 0.5 to 0.6 eV (69 to 87%, by the functional), mostly too negative, which is about as poor as guessing one value. Only 8 of those were measured from a clean face, and there rev-vdW-DF2 was off by 0.4 eV (56%). The tilts of 22 were off by 23° (109%), mostly too large. The thicknesses of 13 were off by 18%, and the densities of 18 by 19%, both mostly too small. The energies are unchecked. A second, harder search of 55 random layers found a packing over 0.1 eV lower for 3 of them, by up to 0.3 eV (16%). It moved their changes of work function, which depend strongly on the packing, by about 0.14 eV (12%) on average, and by up to 1.6 eV. Finer k-points moved 16 layers' energies by at most 0.02 eV (0.3% on average). The layer is a perfect crystal with at most three molecules in its cell, on a flat face. So small a cell can space the heads unevenly, which overstates a layer's crowding. A real layer has disordered chains, domains and pinholes, and may rebuild the face, as thiolates do on Cu, Ag and Au by binding adatoms. The search started from the stated form of the head, with acidic protons free to move, so another form may be lower. No barrier to forming the layer, or to its falling apart, was calculated. The energies leave out the entropy that a gas loses on binding, and any solvent, so they don't by themselves say which density forms. ", "face": {"name": "bare Co(0001)", "made": "The slab was cut from the bulk crystal, with 4 atomic layers. The lowest 2 are held at the bulk's places. It keeps the lattice constants of r²SCAN+rVV10, and was relaxed again in each layer's own cell."}, "molecule": {"formula": "C₁₂H₂₄F₃O₃P", "smiles": "OP(=O)(O)CCCCCCCCCCCC(F)(F)F", "R": "12,12,12-trifluorododecyl"}, "equation": "R–PO(OH)₂ → RPO₃H* + ½ H₂", "notation": "* marks what is on the face, and a negative energy is downhill from the clean face and the gas. A tilt is from the face's normal, and the thickness runs from the clean face's highest atom to each molecule's highest, both other than H, and is averaged over the cell's molecules. The change of work function is that of the vacuum level over the face, against that under the slab. The change of moment is the whole cell's spin less the clean slab's, and is uncertain by about 0.2 μB, a third of a thiolate's.", "layers": [{"molecules_per_nm²": 4.76, "area_per_molecule_Å²": 21.0, "molecules_in_the_cell": 1, "k_points": "10×10, and 7×7 in r²SCAN+rVV10", "energy_of_the_equation_per_molecule_eV": {"rev-vdW-DF2": -2.56, "r²SCAN+rVV10": -2.8, "optB88-vdW": -3.15, "BEEF-vdW": -1.77}, "energy_per_area_in_rev-vdW-DF2_eV_per_nm²": -12.2, "change_of_work_function_eV": {"rev-vdW-DF2": -0.47, "r²SCAN+rVV10": -0.52, "optB88-vdW": -0.41, "BEEF-vdW": -0.26}, "change_of_moment_per_molecule_μB": {"rev-vdW-DF2": 0.1, "r²SCAN+rVV10": 0.4, "optB88-vdW": 0.0, "BEEF-vdW": 0.1}, "work_function_of_the_clean_slab_eV": {"rev-vdW-DF2": 5.22, "r²SCAN+rVV10": 5.09, "optB88-vdW": 5.24, "BEEF-vdW": 5.13}, "tilt_of_each_tail_degrees": [35], "thickness_Å": 16.9, "gauche_bonds_within_the_cell's_tails": 0, "each_molecule's_bonds_to_the_face_Å": ["O–Co 2.00, O–Co 2.10"], "packings_relaxed_with_the_potential": 230, "DFT's_other_packings_above_it_eV_per_molecule": [0.0, 0.05]}, {"molecules_per_nm²": 3.81, "area_per_molecule_Å²": 26.3, "molecules_in_the_cell": 1, "k_points": "7×10, and 5×7 in r²SCAN+rVV10", "energy_of_the_equation_per_molecule_eV": {"rev-vdW-DF2": -2.56, "r²SCAN+rVV10": -2.85, "optB88-vdW": -3.12, "BEEF-vdW": -1.66}, "energy_per_area_in_rev-vdW-DF2_eV_per_nm²": -9.8, "change_of_work_function_eV": {"rev-vdW-DF2": -0.17, "r²SCAN+rVV10": -0.24, "optB88-vdW": -0.12, "BEEF-vdW": -0.01}, "change_of_moment_per_molecule_μB": {"rev-vdW-DF2": 0.0, "r²SCAN+rVV10": 0.4, "optB88-vdW": 0.0, "BEEF-vdW": 0.1}, "work_function_of_the_clean_slab_eV": {"rev-vdW-DF2": 5.22, "r²SCAN+rVV10": 5.12, "optB88-vdW": 5.23, "BEEF-vdW": 5.14}, "tilt_of_each_tail_degrees": [51], "thickness_Å": 13.8, "gauche_bonds_within_the_cell's_tails": 0, "each_molecule's_bonds_to_the_face_Å": ["O–Co 2.06, O–Co 2.11, O–Co 2.20"], "packings_relaxed_with_the_potential": 239, "DFT's_other_packings_above_it_eV_per_molecule": [0.01, 0.08]}, {"molecules_per_nm²": 3.17, "area_per_molecule_Å²": 31.5, "molecules_in_the_cell": 1, "k_points": "6×10, and 4×7 in r²SCAN+rVV10", "energy_of_the_equation_per_molecule_eV": {"rev-vdW-DF2": -2.54, "r²SCAN+rVV10": -2.8, "optB88-vdW": -3.09, "BEEF-vdW": -1.68}, "energy_per_area_in_rev-vdW-DF2_eV_per_nm²": -8.1, "change_of_work_function_eV": {"rev-vdW-DF2": -0.24, "r²SCAN+rVV10": -0.32, "optB88-vdW": -0.2, "BEEF-vdW": -0.1}, "change_of_moment_per_molecule_μB": {"rev-vdW-DF2": 0.1, "r²SCAN+rVV10": 0.4, "optB88-vdW": 0.1, "BEEF-vdW": 0.2}, "work_function_of_the_clean_slab_eV": {"rev-vdW-DF2": 5.22, "r²SCAN+rVV10": 5.11, "optB88-vdW": 5.24, "BEEF-vdW": 5.13}, "tilt_of_each_tail_degrees": [58], "thickness_Å": 12.3, "gauche_bonds_within_the_cell's_tails": 0, "each_molecule's_bonds_to_the_face_Å": ["O–Co 2.05, O–Co 2.12, O–Co 2.17"], "packings_relaxed_with_the_potential": 236, "DFT's_other_packings_above_it_eV_per_molecule": [0.01, 0.11, 0.16]}], "between_the_densities": {"molecules_per_nm²_with_the_lowest_energy_per_molecule": {"rev-vdW-DF2": 4.76, "r²SCAN+rVV10": 3.81, "optB88-vdW": 4.76, "BEEF-vdW": 4.76}, "one_density_is_within_0.05_eV_of_the_lowest_in_every_method": false, "energy_of_each_added_molecule_eV": {"from 3.17 to 3.81 per nm²": {"rev-vdW-DF2": -2.7, "r²SCAN+rVV10": -3.1, "optB88-vdW": -3.3, "BEEF-vdW": -1.6}, "from 3.81 to 4.76 per nm²": {"rev-vdW-DF2": -2.6, "r²SCAN+rVV10": -2.6, "optB88-vdW": -3.3, "BEEF-vdW": -2.2}}, "note": "An added molecule's energy is a small difference between two layers, which magnifies their errors several times."}, "structure_of_one_layer": {"molecules_per_nm²": 3.81, "cell_Å": [[-6.158, -2.133, 0.0], [0.0, -4.267, 0.0], [0.0, 0.0, 42.0]], "atoms_Å": ["Co -4.93 -2.84 1.00 held", "Co -3.69 -3.56 3.00 held", "Co -4.92 -2.85 5.02", "Co -3.69 -3.57 6.93", "Co -2.46 -2.84 1.00 held", "Co -1.23 -3.56 3.00 held", "Co -2.45 -2.84 5.03", "Co -1.22 -3.56 6.97", "Co -3.69 -4.98 1.00 held", "Co -2.46 -1.42 3.00 held", "Co -3.68 -4.99 5.04", "Co -2.48 -1.47 7.06", "Co -1.23 -0.71 1.00 held", "Co 0.00 -1.42 3.00 held", "Co -1.24 -0.72 5.06", "Co 0.04 -1.40 6.98", "Co 0.00 -2.84 1.00 held", "Co -4.93 -5.69 3.00 held", "Co 0.01 -2.84 5.04", "Co -4.91 -5.67 6.95", "O -0.33 -0.05 8.67", "P -1.27 -0.64 9.77", "O -2.07 0.49 10.50", "O -2.25 -1.66 9.15", "C -0.22 -1.43 11.00", "C 0.79 -0.51 11.69", "C 1.70 -1.30 12.63", "C 2.73 -0.44 13.35", "C 3.74 -1.26 14.15", "C 4.74 -0.41 14.93", "C 5.77 -1.24 15.69", "C 6.74 -0.40 16.52", "C 7.77 -1.24 17.28", "C 8.67 -0.40 18.19", "C 9.63 -1.28 18.99", "C 10.59 -0.51 19.85", "F 11.47 -1.32 20.52", "F 11.37 0.35 19.10", "F 9.96 0.26 20.79", "H -2.25 -2.93 9.91", "H 0.31 -2.23 10.45", "H -0.88 -1.93 11.73", "H 1.40 0.01 10.93", "H 0.25 0.28 12.25", "H 1.08 -1.84 13.37", "H 2.22 -2.07 12.04", "H 2.21 0.28 14.02", "H 3.26 0.18 12.61", "H 4.28 -1.93 13.45", "H 3.20 -1.93 14.85", "H 5.25 0.28 14.24", "H 4.19 0.23 15.64", "H 6.34 -1.87 14.97", "H 5.25 -1.95 16.36", "H 6.17 0.21 17.24", "H 7.26 0.32 15.86", "H 8.39 -1.80 16.56", "H 7.24 -1.99 17.89", "H 9.25 0.32 17.58", "H 8.04 0.19 18.88", "H 10.24 -1.91 18.32", "H 9.07 -1.96 19.66"]}, "run_times": ["rev-vdW-DF2 relaxation of a molecule in VASP, with the learned potential PET-MAD-S choosing the steps, 4 runs (43 atoms): 434 to 1,027 s each on 32 vCPUs (AMD EPYC).", "single points of a molecule in VASP, in rev-vdW-DF2, optB88-vdW, BEEF-vdW (43 atoms): 532 s on 32 vCPUs (AMD EPYC).", "single points of a molecule in VASP, in r²SCAN+rVV10 (43 atoms): 418 s on 32 vCPUs (AMD EPYC).", "rev-vdW-DF2 relaxation of a molecule in VASP, with the learned potential PET-MAD-S choosing the steps (2 atoms): 160 s on 8 vCPUs (AMD EPYC).", "single points of a molecule in VASP, in rev-vdW-DF2, optB88-vdW, BEEF-vdW (2 atoms): 206 s on 8 vCPUs (AMD EPYC).", "single points of a molecule in VASP, in r²SCAN+rVV10 (2 atoms): 183 s on 8 vCPUs (AMD EPYC).", "search over packings with the learned potential PET-MAD-S and D3, 18 runs (28 to 66 atoms): 163 to 862 s each on 16 vCPUs (AMD EPYC, Intel Xeon).", "rev-vdW-DF2 relaxation in VASP, with the learned potential PET-MAD-S choosing the steps, 10 runs (58 to 66 atoms): 2,393 to 14,952 s each on 32 vCPUs (AMD EPYC, Intel Xeon).", "rev-vdW-DF2 relaxation in VASP, with the learned potential PET-MAD-S choosing the steps, 8 runs (16 to 24 atoms): 1,819 to 5,184 s each on 16 vCPUs (AMD EPYC).", "single points in VASP, in rev-vdW-DF2, optB88-vdW, BEEF-vdW, with spin, 10 runs (16 to 66 atoms): 2,452 to 8,108 s each on 32 vCPUs (AMD EPYC, Intel Xeon).", "single points in VASP, in r²SCAN+rVV10, with spin, 6 runs (16 to 66 atoms): 5,107 to 8,938 s each on 32 vCPUs (AMD EPYC, Intel Xeon)."]}